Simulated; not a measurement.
{"material": "P6₃/m Nb₃Te₄(10-10) on Pna2₁ MgSiN₂(010)", "family": "metals on semiconductors and insulators", "design": {"substrate": "MgSiN2", "film": "Nb3Te4", "fit": 1}, "method": "One abrupt interface between two stoichiometric slabs in vacuum, at 0 K, with the film strained to the substrate. Indices are on the axes of each space group's standard setting. Each crystal was relaxed beforehand in r²SCAN+rVV10 in VASP. The learned potential PET-MAD ranked its faces and endings, and with D3 chose the arrangement, and but for magnetic metals and some other magnets set the film's thinning and inner displacements and each slab's far face, which DFT holds as they are. r²SCAN+rVV10 in our DFT code (PAW, 480 eV, dipole correction) relaxed up to 6 Å on each side of the interface, and the same atoms of each slab alone, for up to three pairs of endings. The values are those of the pair with the highest work of separation less the cost of its two cuts, which is the potential's less what the bare slabs gain in DFT. Band edges are those of the unstrained bulk crystals in HSE06, plus any spin–orbit shift from r²SCAN in VASP, lined up by the atoms' potentials in each slab's middle, and followed to the interface along any field there.", "check_against_measurements": {"summary": "The barriers were compared with published measurements on 249 pairs, whatever face was measured and with a pair's two barriers related by its measured gap, and were 0.45 eV off for electrons and 0.53 for holes (root mean square), with the largest misses on wide gaps. Their differences between two substrates under one metal beat predicting none, though for electrons only narrowly without the gaps of over 5 eV, but those between two metals on one substrate didn't: they were 0.44 eV off against 0.38, though 70% of those measured at 0.2 eV or more had the right sign. The works were compared with those of 62 pairs, mostly from liquid drops on ceramics or glass and then raised by 28% (the median by which the solid metals' calculated surface energies exceed their liquids' measured surface tensions), and were 0.76 J/m² too high on average, most of all on nitrides, SiC and diamond, and their differences were worse than predicting none (1.04 against 0.54 J/m²). The dipole is unchecked. Where two metals' barriers were calculated to differ by 0.65 eV or more, the measured difference was typically a third of that, so a ranking of metals is the calculation's, and may not hold in real contacts. The 25 electron barriers that were calculated at 0.6 eV or less, with 1.5 eV or more for holes, were 0.5 eV too low on average. About a fifth of the library was added after this comparison: most of its magnets, ordered alloys and semimetals, every crystal of over 24 atoms, and those with Pr, Nd or a noble gas. Eleven electron barriers with those metals, seven of them Cr's, were then 0.77 eV off, or 0.43 without Cr on BN, which was 2.2 eV too low. Three more were stopped unfinished.", "properties": {"electron barrier": {"bar": "missed, with an error in a change of substrate of 0.63 eV, against a bar of 0.40 and 1.31 for predicting no change", "least_change_taken_as_resolved": "0.65 eV"}, "hole barrier": {"bar": "missed, with an error in a change of substrate of 0.80 eV, against a bar of 0.40 and 1.71 for predicting no change", "least_change_taken_as_resolved": "0.8 eV"}}, "failed": {"a barrier's change between two metals on one substrate": "an error of 0.44 eV, against a bar of 0.40 and 0.38 for predicting no change", "work of separation": "an error in a change of 1.04 J/m², against a bar of 0.45 and 0.54 for predicting no change"}}, "known_limit": "Against measurements of liquid metals on crystals with a gap, this method's works of separation did worse than predicting no change. They are those of ideal, clean faces, and can be many times the measured ones, above all on diamond, SiC and nitrides.", "warnings": ["Nothing tests how far the two crystals would react in time, or whether this interface could be grown. Other faces, endings or oxygen contents can give very different values."], "substrate": {"formula": "MgSiN2", "space_group": "Pna2_1", "lattice_lengths_A": [5.261, 6.445, 4.974], "face": "(010)", "cells_in_the_ending": 1, "outer_planes_before_relaxing": "MgSiN, N at 0.4 Å, MgSiN at 1.7 Å, N at 2.0 Å", "on_the_relaxed_bare_face": "each element's outermost atom lies at a depth of 0.0 Å for N, 0.2 Å for Mg and 0.5 Å for Si", "hse06_gap_eV": 5.59, "r2scan_rvv10_gap_without_spin_orbit_coupling_eV": 4.77, "spin_orbit_coupling_included": false, "bare_ionisation_energy_eV": 6.52, "bare_electron_affinity_eV": 0.94}, "film": {"formula": "Nb3Te4", "space_group": "P6_3/m", "lattice_lengths_A": [10.752, 10.752, 3.648], "face": "(10-10)", "cells_in_the_ending": 1, "outer_planes_before_relaxing": "Nb, Te at 0.3 Å, Te at 1.5 Å, Nb at 1.9 Å", "on_the_relaxed_bare_face": "each element's outermost atom lies at a depth of 0.0 Å for Nb and 0.0 Å for Te", "note": "The lattice lengths are the unstrained crystal's, and the bare levels the strained film's.", "bare_work_function_eV": 3.66}, "fit": "2 cells of Nb₃Te₄(10-10) on 3 of MgSiN₂(010), with [0001] along [101], in 78.5 Å² and 200 atoms; the film is strained by +3.0% and −2.9% in the plane and +0.1% along its normal", "values": {"electron_barrier_eV": 2.89, "hole_barrier_eV": 2.7, "work_of_separation_J_per_m2": 1.06, "shortest_distance_across_A": 2.05, "interface_dipole_eV": -0.17}, "standard_errors": {}, "definitions": {"electron_barrier_eV": "The substrate's conduction edge less the Fermi level.", "hole_barrier_eV": "The Fermi level less the substrate's valence edge.", "work_of_separation_J_per_m2": "The energy to part the interface into two relaxed slabs, with the film still strained.", "shortest_distance_across_A": "The shortest distance between an atom of the substrate and one of the film.", "interface_dipole_eV": "How far joining raises the film's levels against the substrate's, from where a common vacuum level puts them."}, "search": ["the learned potential PET-MAD, with D3's dispersion, relaxed 64 placings of 4 pairs of endings, and has a work of separation of 1.19 J/m² for this one", "MgSiN₂ ends, before relaxing and in one cell of its face, in MgSiN, N at 0.4 Å, MgSiN at 1.7 Å, N at 2.0 Å", "Nb₃Te₄ ends, before relaxing and in one cell of its face, in Nb, Te at 0.3 Å, Te at 1.5 Å, Nb at 1.9 Å"], "other_endings": ["in the same DFT with MgSiN₂ ending in another arrangement of the same planes, which ranks 0.12 J/m² behind: electron barrier 2.84 eV, hole barrier 2.75 eV, dipole −0.09 eV and work of separation 1.12 J/m², with a bare ionisation energy of 6.50 eV for MgSiN₂ and Nb–N nearest across (its joined cell's furthest atom, of Te, moved 0.50 Å)", "in the same DFT with Nb₃Te₄ ending in Te, Te₂ at 0.6 Å, Nb at 1.1 Å, Nb₂ at 2.1 Å, which ranks 0.61 J/m² behind: electron barrier 3.66 eV, hole barrier 1.93 eV, dipole +0.13 eV and work of separation 0.46 J/m², with a bare work function of 4.72 eV for Nb₃Te₄ and Te–Mg nearest across (its joined cell's furthest atom, of Si, moved 0.47 Å)"], "bonding": "shortest distance across 2.05 Å (Nb–N, the film's atom first); contacts within 1.17 times their covalent radii and 0.7 Å of both atoms' shortest: Nb–N 3.8 per nm² at 2.05–2.75 Å, Te–Si 1.3 per nm² at 2.74 Å, Nb–Mg 1.3 per nm² at 2.78 Å, Te–Mg 2.5 per nm² at 2.84–3.05 Å, Nb–Si 1.3 per nm² at 2.86 Å", "structure": {"cell_A": [[4.974, 5.261, 0.0], [-9.948, 5.261, 0.0], [0.0, 0.0, 50.4]], "symbols": "N Si Mg N N Mg Si N N Si Mg N N Mg Si N N Si Mg N N Mg Si N N Si Mg N N Mg Si N N Si Mg N N Mg Si N N Si Mg N N Mg Si N N Si Mg N N Mg Si N N Si Mg N N Mg Si N N Si Mg N N Mg Si N N Si Mg N N Mg Si N N Si Mg N N Mg Si N N Si Mg N N Mg Si N N Si Mg N N Mg Si N N Si Mg N N Mg Si N N Si Mg N N Mg Si N N Si Mg N N Mg Si N N Si Mg N N Mg Si N N Si Mg N N Mg Si N Te Te Te Nb Nb Nb Nb Te Te Te Nb Te Te Nb Te Te Te Nb Nb Nb Nb Te Te Te Nb Te Te Nb Te Te Te Nb Nb Nb Nb Te Te Te Nb Te Te Nb Te Te Te Nb Nb Nb Nb Te Te Te Nb Te Te Nb", "substrate_atoms": 144, "positions_from_the_learned_potential_A": [[-2.08, 7.36, 6.8], [-2.63, 5.91, 7.3], [-0.06, 7.43, 6.96], [-4.25, 5.53, 7.2], [-6.75, 4.99, 8.43], [-2.5, 8.38, 8.54], [-5.02, 4.89, 8.6], [-4.6, 8.46, 8.78], [-4.59, 5.84, 10.02], [-0.07, 7.53, 10.2], [-2.48, 5.71, 10.26], [-1.79, 7.65, 10.39], [-4.28, 8.15, 11.62], [-4.98, 4.82, 11.8], [-2.55, 8.26, 11.82], [-7.08, 4.69, 12.01], [-2.1, 7.32, 13.23], [-2.55, 5.63, 13.42], [-0.0, 7.45, 13.44], [-4.28, 5.52, 13.62], [-6.77, 5.0, 14.85], [-2.49, 8.33, 15.02], [-5.04, 4.89, 15.04], [-4.59, 8.46, 15.23], [-4.59, 5.83, 16.45], [-0.06, 7.52, 16.65], [-2.49, 5.7, 16.66], [-1.79, 7.63, 16.84], [-4.28, 8.15, 18.07], [-4.98, 4.82, 18.25], [-2.55, 8.26, 18.26], [-7.08, 4.69, 18.46], [-2.1, 7.32, 19.68], [-2.56, 5.63, 19.87], [-0.01, 7.46, 19.88], [-4.29, 5.53, 20.08], [-6.78, 5.03, 21.32], [-2.48, 8.32, 21.46], [-5.05, 4.92, 21.52], [-4.62, 8.45, 21.71], [-4.62, 5.83, 22.97], [-0.01, 7.51, 23.07], [-2.5, 5.64, 23.18], [-1.75, 7.53, 23.3], [-4.23, 8.22, 24.49], [-4.93, 4.65, 24.78], [-2.59, 8.51, 24.4], [-6.94, 4.67, 24.88], [-7.05, 7.36, 6.8], [-7.6, 5.91, 7.3], [-5.03, 7.43, 6.96], [-9.23, 5.53, 7.2], [3.2, 4.99, 8.43], [2.48, 3.12, 8.54], [-5.02, 10.15, 8.6], [0.38, 3.2, 8.78], [0.38, 0.57, 10.02], [-5.04, 7.53, 10.2], [-7.46, 5.71, 10.26], [-6.77, 7.65, 10.39], [0.7, 2.89, 11.62], [-4.98, 10.08, 11.8], [2.42, 3.0, 11.82], [2.87, 4.69, 12.01], [-7.08, 7.32, 13.23], [-7.53, 5.63, 13.42], [-4.98, 7.45, 13.44], [-9.25, 5.52, 13.62], [3.18, 5.0, 14.85], [2.48, 3.07, 15.02], [-5.04, 10.15, 15.04], [0.38, 3.2, 15.23], [0.38, 0.57, 16.45], [-5.04, 7.52, 16.65], [-7.46, 5.7, 16.66], [-6.77, 7.63, 16.84], [0.69, 2.89, 18.07], [-4.98, 10.08, 18.25], [2.42, 3.0, 18.26], [2.87, 4.69, 18.46], [-7.08, 7.32, 19.68], [-7.52, 5.63, 19.88], [-4.98, 7.46, 19.88], [-9.24, 5.51, 20.08], [3.2, 4.99, 21.26], [2.51, 3.06, 21.46], [-5.03, 10.16, 21.51], [0.41, 3.21, 21.62], [0.39, 0.61, 22.93], [-5.04, 7.53, 23.16], [-7.42, 5.75, 23.2], [-6.79, 7.69, 23.39], [0.54, 3.1, 24.43], [-5.06, 10.1, 24.72], [2.23, 3.21, 24.61], [2.7, 4.85, 24.81], [-2.08, 2.1, 6.8], [2.35, 5.91, 7.3], [-0.06, 2.17, 6.96], [0.72, 5.53, 7.2], [-1.77, 4.99, 8.43], [-2.5, 3.12, 8.54], [-0.04, 4.89, 8.6], [-4.6, 3.2, 8.78], [0.38, 5.84, 10.02], [-0.07, 2.27, 10.2], [2.49, 5.71, 10.26], [-1.79, 2.39, 10.39], [-4.28, 2.89, 11.62], [-0.0, 4.82, 11.8], [-2.55, 3.0, 11.82], [-2.1, 4.69, 12.01], [-2.1, 2.06, 13.23], [2.42, 5.63, 13.42], [-0.0, 2.19, 13.44], [0.69, 5.52, 13.62], [-1.79, 5.0, 14.85], [-2.49, 3.07, 15.02], [-0.06, 4.89, 15.04], [-4.59, 3.2, 15.23], [0.38, 5.83, 16.45], [-0.06, 2.26, 16.65], [2.48, 5.7, 16.66], [-1.79, 2.37, 16.84], [-4.28, 2.89, 18.07], [-0.0, 4.82, 18.25], [-2.55, 3.0, 18.26], [-2.1, 4.69, 18.46], [-2.1, 2.06, 19.68], [2.43, 5.63, 19.85], [0.0, 2.17, 19.87], [0.7, 5.53, 20.03], [-1.8, 5.01, 21.29], [-2.52, 3.1, 21.4], [-0.07, 4.89, 21.43], [-4.6, 3.24, 21.7], [0.4, 5.86, 22.78], [-0.1, 2.3, 23.02], [2.45, 5.74, 22.99], [-1.81, 2.34, 23.14], [-4.18, 2.69, 24.56], [-0.04, 5.2, 24.61], [-2.48, 3.0, 24.58], [-2.0, 4.59, 24.93], [-2.08, 5.59, 43.6], [1.39, 4.43, 43.3], [-5.7, 6.83, 43.09], [-8.38, 6.92, 42.37], [-1.29, 7.35, 41.62], [-0.86, 4.2, 41.52], [-6.36, 7.42, 40.4], [0.86, 2.28, 39.81], [-6.06, 4.47, 39.96], [-0.1, 6.0, 39.51], [-1.78, 7.86, 37.81], [-6.22, 7.21, 37.47], [-2.0, 5.54, 36.26], [-6.44, 4.89, 35.92], [-8.2, 6.82, 34.33], [-2.24, 8.35, 33.77], [0.77, 5.31, 33.73], [-1.95, 5.42, 33.26], [2.56, 3.28, 32.3], [-7.05, 5.52, 32.12], [-0.04, 6.0, 31.15], [-2.75, 6.09, 30.66], [0.22, 3.12, 30.67], [-6.24, 7.24, 30.12], [1.82, 3.96, 28.51], [-0.15, 5.8, 27.79], [-8.01, 6.96, 26.9], [-0.42, 3.34, 26.48], [-4.57, 2.96, 43.6], [-1.09, 1.8, 43.3], [-3.21, 9.46, 43.09], [-5.89, 9.55, 42.37], [-3.78, 4.72, 41.62], [1.63, 6.83, 41.52], [-8.85, 4.79, 40.4], [3.34, 4.91, 39.81], [-3.57, 7.11, 39.96], [-2.59, 3.37, 39.51], [-4.27, 5.23, 37.81], [-3.74, 9.84, 37.47], [-4.49, 2.91, 36.26], [-3.95, 7.52, 35.92], [-5.72, 9.45, 34.33], [-4.73, 5.72, 33.77], [-1.72, 2.68, 33.73], [-4.44, 2.79, 33.26], [0.08, 0.65, 32.3], [-4.57, 8.15, 32.12], [-2.55, 3.34, 31.14], [-5.26, 3.47, 30.67], [2.73, 5.72, 30.62], [-8.68, 4.64, 30.13], [-0.56, 1.46, 28.44], [-2.72, 3.2, 28.04], [-5.6, 9.45, 27.43], [2.33, 6.0, 26.51]], "relaxed_positions_A": [[-2.08, 7.36, 6.8], [-2.63, 5.91, 7.3], [-0.06, 7.43, 6.96], [-4.25, 5.53, 7.2], [-6.75, 4.99, 8.43], [-2.5, 8.38, 8.54], [-5.02, 4.89, 8.6], [-4.6, 8.46, 8.78], [-4.59, 5.84, 10.02], [-0.07, 7.53, 10.2], [-2.48, 5.71, 10.26], [-1.79, 7.65, 10.39], [-4.28, 8.15, 11.62], [-4.98, 4.82, 11.8], [-2.55, 8.26, 11.82], [-7.08, 4.69, 12.01], [-2.1, 7.32, 13.23], [-2.55, 5.63, 13.42], [-0.0, 7.45, 13.44], [-4.28, 5.52, 13.62], [-6.77, 5.0, 14.85], [-2.49, 8.33, 15.02], [-5.04, 4.89, 15.04], [-4.59, 8.46, 15.23], [-4.59, 5.83, 16.45], [-0.06, 7.52, 16.65], [-2.49, 5.7, 16.66], [-1.79, 7.63, 16.84], [-4.28, 8.15, 18.07], [-4.98, 4.82, 18.25], [-2.55, 8.26, 18.26], [-7.08, 4.69, 18.46], [-2.1, 7.32, 19.68], [-2.56, 5.63, 19.88], [-0.0, 7.45, 19.89], [-4.29, 5.52, 20.08], [-6.78, 5.02, 21.32], [-2.48, 8.32, 21.47], [-5.05, 4.91, 21.51], [-4.61, 8.45, 21.7], [-4.61, 5.82, 22.95], [-0.01, 7.51, 23.09], [-2.51, 5.64, 23.19], [-1.75, 7.53, 23.29], [-4.23, 8.18, 24.48], [-4.94, 4.69, 24.79], [-2.59, 8.49, 24.4], [-6.97, 4.67, 24.87], [-7.05, 7.36, 6.8], [-7.6, 5.91, 7.3], [-5.03, 7.43, 6.96], [-9.23, 5.53, 7.2], [3.2, 4.99, 8.43], [2.48, 3.12, 8.54], [-5.02, 10.15, 8.6], [0.38, 3.2, 8.78], [0.38, 0.57, 10.02], [-5.04, 7.53, 10.2], [-7.46, 5.71, 10.26], [-6.77, 7.65, 10.39], [0.7, 2.89, 11.62], [-4.98, 10.08, 11.8], [2.42, 3.0, 11.82], [2.87, 4.69, 12.01], [-7.08, 7.32, 13.23], [-7.53, 5.63, 13.42], [-4.98, 7.45, 13.44], [-9.25, 5.52, 13.62], [3.18, 5.0, 14.85], [2.48, 3.07, 15.02], [-5.04, 10.15, 15.04], [0.38, 3.2, 15.23], [0.38, 0.57, 16.45], [-5.04, 7.52, 16.65], [-7.46, 5.7, 16.66], [-6.77, 7.63, 16.84], [0.69, 2.89, 18.07], [-4.98, 10.08, 18.25], [2.42, 3.0, 18.26], [2.87, 4.69, 18.46], [-7.08, 7.32, 19.68], [-7.52, 5.63, 19.88], [-4.98, 7.46, 19.89], [-9.25, 5.51, 20.08], [3.19, 5.0, 21.29], [2.51, 3.07, 21.47], [-5.03, 10.15, 21.52], [0.41, 3.21, 21.66], [0.39, 0.59, 22.95], [-5.04, 7.51, 23.14], [-7.43, 5.74, 23.19], [-6.78, 7.68, 23.37], [0.57, 3.05, 24.49], [-4.98, 10.08, 24.78], [2.29, 3.16, 24.64], [2.71, 4.81, 24.89], [-2.08, 2.1, 6.8], [2.35, 5.91, 7.3], [-0.06, 2.17, 6.96], [0.72, 5.53, 7.2], [-1.77, 4.99, 8.43], [-2.5, 3.12, 8.54], [-0.04, 4.89, 8.6], [-4.6, 3.2, 8.78], [0.38, 5.84, 10.02], [-0.07, 2.27, 10.2], [2.49, 5.71, 10.26], [-1.79, 2.39, 10.39], [-4.28, 2.89, 11.62], [-0.0, 4.82, 11.8], [-2.55, 3.0, 11.82], [-2.1, 4.69, 12.01], [-2.1, 2.06, 13.23], [2.42, 5.63, 13.42], [-0.0, 2.19, 13.44], [0.69, 5.52, 13.62], [-1.79, 5.0, 14.85], [-2.49, 3.07, 15.02], [-0.06, 4.89, 15.04], [-4.59, 3.2, 15.23], [0.38, 5.83, 16.45], [-0.06, 2.26, 16.65], [2.48, 5.7, 16.66], [-1.79, 2.37, 16.84], [-4.28, 2.89, 18.07], [-0.0, 4.82, 18.25], [-2.55, 3.0, 18.26], [-2.1, 4.69, 18.46], [-2.1, 2.06, 19.68], [2.43, 5.63, 19.87], [0.0, 2.18, 19.88], [0.7, 5.52, 20.04], [-1.8, 5.01, 21.3], [-2.51, 3.09, 21.43], [-0.07, 4.89, 21.46], [-4.6, 3.22, 21.68], [0.42, 5.85, 22.82], [-0.09, 2.29, 23.06], [2.47, 5.73, 23.06], [-1.8, 2.33, 23.18], [-4.19, 2.77, 24.54], [-0.05, 5.17, 24.67], [-2.49, 3.04, 24.61], [-2.01, 4.62, 24.91], [-1.99, 5.61, 43.75], [1.49, 4.45, 43.45], [-5.61, 6.85, 43.24], [-8.29, 6.94, 42.52], [-1.2, 7.37, 41.77], [-0.77, 4.22, 41.67], [-6.27, 7.44, 40.55], [0.95, 2.31, 39.96], [-5.97, 4.5, 40.11], [-0.01, 6.02, 39.66], [-1.69, 7.88, 37.96], [-6.13, 7.23, 37.63], [-1.91, 5.56, 36.41], [-6.35, 4.92, 36.08], [-8.11, 6.84, 34.48], [-2.15, 8.37, 33.92], [0.86, 5.34, 33.88], [-1.86, 5.44, 33.41], [2.66, 3.3, 32.45], [-6.96, 5.54, 32.27], [0.04, 6.07, 31.36], [-2.66, 6.14, 30.8], [0.3, 3.17, 30.79], [-6.16, 7.28, 30.26], [2.0, 3.9, 28.68], [0.02, 5.65, 27.69], [-7.87, 6.98, 26.97], [-0.36, 3.11, 26.51], [-4.47, 2.98, 43.75], [-1.0, 1.82, 43.45], [-3.12, 9.48, 43.24], [-5.8, 9.57, 42.52], [-3.68, 4.74, 41.77], [1.72, 6.85, 41.67], [-8.76, 4.81, 40.55], [3.43, 4.94, 39.96], [-3.48, 7.13, 40.11], [-2.5, 3.39, 39.66], [-4.18, 5.25, 37.96], [-3.64, 9.86, 37.63], [-4.4, 2.93, 36.41], [-3.86, 7.55, 36.08], [-5.62, 9.47, 34.48], [-4.64, 5.74, 33.92], [-1.63, 2.71, 33.88], [-4.35, 2.81, 33.41], [0.17, 0.67, 32.45], [-4.48, 8.17, 32.27], [-2.47, 3.39, 31.32], [-5.18, 3.53, 30.83], [2.81, 5.73, 30.78], [-8.6, 4.7, 30.27], [-0.38, 1.35, 28.62], [-2.54, 3.08, 28.19], [-5.44, 9.39, 27.5], [2.57, 5.92, 26.61]], "largest_force_eV_per_A": 0.062}, "run_times": ["structure search with the learned potential PET-MAD and D3 (200 atoms): 741 s on 16 vCPUs (AMD EPYC).", "r²SCAN+rVV10 potentials and edges of a bulk crystal in our DFT code (16 atoms): 6 s on 16 vCPUs (AMD EPYC).", "HSE06 band edges of a bulk crystal in our DFT code (16 atoms): 16 s on 16 vCPUs (AMD EPYC).", "r²SCAN+rVV10 relaxation of a slab in our DFT code, 7 runs (56 to 200 atoms): 36 to 1,302 s each on 16 vCPUs (AMD EPYC, Intel Xeon).", "r²SCAN+rVV10 single point of a slab in our DFT code, 3 runs (200 atoms): 553 to 1,155 s each on 60 vCPUs (Intel Xeon).", "r²SCAN+rVV10 single point of a slab in our DFT code, 4 runs (56 to 144 atoms): 56 to 187 s each on 16 vCPUs (AMD EPYC, Intel Xeon)."]}